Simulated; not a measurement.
{"material": "Pca2₁ ZrO₂(100) on Fd-3m ZnAl₂S₄(100)", "family": "junctions of semiconductors and insulators", "design": {"substrate": "ZnAl2S4", "film": "ZrO2 Pca2_1", "fit": 1}, "method": "One abrupt interface between two stoichiometric slabs in vacuum, at 0 K, with the film strained to the substrate. Each crystal was relaxed beforehand in r²SCAN+rVV10 in VASP. The learned potential PET-MAD ranked its faces and endings, and with D3 chose the arrangement, and but for a ferromagnet set the film's thinning and inner displacements and each slab's far face, which DFT holds as they are. r²SCAN+rVV10 in our DFT code (PAW, 480 eV, dipole correction) relaxed up to 6 Å on each side of the interface, and the same atoms of each slab alone, for up to three pairs of endings. The values are those of the pair with the highest work of separation less what its two cuts cost in the potential. Band edges are those of the unstrained bulk crystals in HSE06, plus any spin–orbit shift from r²SCAN in VASP, lined up by the atoms' potentials in each slab's middle, and followed to the interface along any field there.", "check_against_measurements": {"summary": "The valence offsets were compared with published measurements on 103 pairs, whatever face was measured, and the conduction offsets on 40, many of them derived from measured gaps. They were 0.91 and 0.93 eV off (root mean square). Half of the valence offsets were within 0.38 eV, but 19 missed by over 1 eV, and the worst by 3.9 eV. Sorted afterwards, those with a face that is said to be made neutral by a partly filled plane, or with a warning of a field, did no better than predicting no change, and those with a gap of over 6 eV were about 1.2 eV off. The work and the dipole are unchecked. About a fifth of the library was added after this comparison: most of its magnets, ordered alloys and semimetals, every crystal of over 24 atoms, and those with Pr, Nd or a noble gas.", "properties": {"valence offset": {"bar": "missed, with a mean error in a change of 0.92 eV, against a bar of 0.35 and 1.76 for predicting no change", "least_change_taken_as_resolved": "0.95 eV"}, "conduction offset": {"bar": "missed, with a mean error in a change of 0.70 eV, against a bar of 0.35 and 1.42 for predicting no change", "least_change_taken_as_resolved": "0.95 eV"}}}, "warnings": ["Nothing tests whether the two crystals would react, or whether this interface could be grown. Other faces, endings or oxygen contents can give very different values."], "caution": "Some of these results are doubtful; see the notes after them.", "substrate": {"formula": "ZnAl2S4", "space_group": "Fd-3m", "lattice_lengths_A": [9.982, 9.982, 9.982], "face": "(100)", "cells_in_the_ending": 1, "outer_planes_before_relaxing": "AlS₂, Zn at 1.3 Å, Al₂S₄ at 2.6 Å", "hse06_gap_eV": 3.41, "spin_orbit_coupling_included": true, "bare_ionisation_energy_eV": 7.74, "bare_electron_affinity_eV": 4.33}, "film": {"formula": "ZrO2", "space_group": "Pca2_1", "lattice_lengths_A": [5.272, 5.064, 5.085], "face": "(100)", "cells_in_the_ending": 1, "outer_planes_before_relaxing": "O, O at 0.5 Å, Zr at 1.1 Å, Zr at 1.4 Å", "hse06_gap_eV": 5.5, "spin_orbit_coupling_included": true, "bare_ionisation_energy_eV": 8.56, "bare_electron_affinity_eV": 3.05}, "fit": "2 cells of ZrO₂(100) on 1 of ZnAl₂S₄(100), with [011] along [011], in 49.8 Å² and 140 atoms; the film is strained by −1.5% and −1.9% in the plane and +1.4% along its normal", "values": {"valence_offset_eV": -2.06, "conduction_offset_eV": 0.03, "work_of_separation_J_per_m2": 1.2, "shortest_distance_across_A": 1.74, "interface_dipole_eV": -1.24, "alignment": "between types I and II, as the two conduction edges are nearly level"}, "standard_errors": {}, "definitions": {"valence_offset_eV": "The film's valence edge less the substrate's.", "conduction_offset_eV": "The film's conduction edge less the substrate's.", "work_of_separation_J_per_m2": "The energy to part the interface into two relaxed slabs, with the film still strained.", "shortest_distance_across_A": "The shortest distance between an atom of the substrate and one of the film.", "interface_dipole_eV": "How far joining raises the film's levels against the substrate's, from where a common vacuum level puts them."}, "search": ["the learned potential PET-MAD, with D3's dispersion, relaxed 64 placings, and has a work of separation of 1.26 J/m² for this one", "ZnAl₂S₄ ends, before relaxing and in one cell of its face, in AlS₂, Zn at 1.3 Å, Al₂S₄ at 2.6 Å", "ZrO₂ ends, before relaxing and in one cell of its face, in O, O at 0.5 Å, Zr at 1.1 Å, Zr at 1.4 Å"], "other_endings": [], "bonding": "shortest distance across 1.74 Å (O–Al, the film's atom first); contacts within 1.17 times their covalent radii and 0.7 Å of both atoms' shortest: O–Al 6.0 per nm² at 1.74–1.90 Å, Zr–S 8.0 per nm² at 2.58–2.88 Å", "structure": {"cell_A": [[7.058, 0.0, 0.0], [0.0, 7.058, 0.0], [0.0, 0.0, 53.76]], "symbols": "S Al S Zn S S Al Al S S Zn S S Al Al S S Zn S S Al Al S S Zn S S Al Al S S Zn S S Al Al S S Zn S S Al Al S S Zn S S Al Al S S Zn S Al S O O Zr Zr O O O O Zr Zr O O O O Zr Zr O O O O Zr Zr O O O O Zr Zr O O O O Zr Zr O O O O Zr Zr O O O O Zr Zr O O O O Zr Zr O O O O Zr Zr O O O O Zr Zr O O O O Zr Zr O O O O Zr Zr O O O O Zr Zr O O", "substrate_atoms": 56, "positions_from_the_learned_potential_A": [[6.51, 1.68, 7.17], [5.41, 0.06, 8.04], [4.13, 5.44, 7.61], [6.99, 2.8, 9.02], [1.98, 0.06, 9.86], [5.21, 0.1, 10.29], [3.44, 1.74, 10.46], [3.59, 5.37, 9.87], [5.11, 3.47, 10.25], [1.87, 3.52, 10.11], [0.28, 0.05, 11.4], [3.5, 5.2, 12.47], [3.48, 1.97, 12.71], [1.73, 3.62, 12.63], [5.27, 3.6, 12.63], [0.01, 1.94, 12.73], [7.05, 5.22, 12.72], [3.53, 7.06, 13.89], [5.42, 3.53, 15.04], [1.63, 3.53, 15.04], [-0.0, 5.29, 15.14], [-0.0, 1.76, 15.14], [1.63, 7.06, 15.23], [5.42, 7.06, 15.23], [3.53, 3.53, 16.38], [7.06, 1.63, 17.54], [7.06, 5.42, 17.54], [5.29, -0.0, 17.63], [1.76, -0.0, 17.63], [3.53, 5.42, 17.72], [3.53, 1.63, 17.72], [7.06, 3.53, 18.88], [1.89, -0.0, 20.04], [5.16, -0.0, 20.04], [3.53, 1.76, 20.13], [3.53, 5.29, 20.13], [5.16, 3.53, 20.22], [1.89, 3.53, 20.22], [0.0, -0.0, 21.38], [3.53, 5.15, 22.53], [3.53, 1.89, 22.54], [1.71, 3.5, 22.59], [5.31, 3.53, 22.61], [7.01, 1.88, 22.73], [7.05, 5.18, 22.72], [3.76, 7.03, 23.87], [5.45, 3.59, 25.05], [1.57, 3.52, 24.92], [0.02, 5.37, 25.23], [6.92, 1.77, 25.32], [1.65, 0.03, 25.12], [5.45, 7.02, 25.37], [3.49, 3.25, 25.98], [0.71, 4.93, 27.55], [1.53, 0.67, 27.26], [3.5, 1.69, 27.57], [3.55, 1.2, 46.59], [6.92, 1.29, 46.41], [7.02, 6.46, 45.63], [7.04, 3.04, 45.45], [1.66, 6.92, 44.75], [5.37, 6.58, 44.47], [0.08, 4.82, 43.96], [6.92, 1.7, 43.61], [1.8, 1.24, 43.0], [5.22, 1.15, 42.69], [1.14, 6.62, 42.11], [1.62, 2.83, 41.66], [3.38, 1.06, 41.36], [6.38, 1.35, 40.86], [7.0, 6.42, 40.33], [0.07, 3.02, 40.0], [1.61, 0.1, 39.47], [5.44, 6.62, 38.92], [0.14, 4.86, 38.73], [6.9, 1.87, 38.19], [1.83, 1.25, 37.66], [5.23, 1.12, 37.32], [1.09, 6.64, 36.79], [1.62, 2.81, 36.25], [3.38, 1.05, 36.06], [6.38, 1.35, 35.52], [7.0, 6.42, 34.99], [0.07, 3.02, 34.65], [1.61, 0.1, 34.12], [5.44, 6.62, 33.59], [0.15, 4.86, 33.38], [6.92, 1.88, 32.82], [1.82, 1.24, 32.3], [5.26, 1.11, 32.03], [1.06, 6.62, 31.45], [1.63, 2.81, 30.8], [3.43, 1.08, 30.77], [6.31, 1.34, 30.1], [6.83, 6.37, 29.6], [6.91, 2.97, 29.08], [1.58, 0.16, 28.93], [5.19, 6.39, 28.44], [0.03, 4.73, 46.59], [3.39, 4.82, 46.41], [3.49, 2.93, 45.63], [3.51, 6.57, 45.45], [5.19, 3.39, 44.75], [1.84, 3.05, 44.47], [3.61, 1.29, 43.96], [3.39, 5.23, 43.61], [5.33, 4.77, 43.0], [1.69, 4.68, 42.69], [4.67, 3.09, 42.11], [5.15, 6.35, 41.66], [6.91, 4.58, 41.36], [2.85, 4.87, 40.86], [3.47, 2.89, 40.33], [3.6, 6.54, 40.0], [5.14, 3.63, 39.47], [1.91, 3.1, 38.92], [3.67, 1.33, 38.73], [3.37, 5.39, 38.19], [5.36, 4.78, 37.66], [1.7, 4.65, 37.32], [4.62, 3.11, 36.79], [5.15, 6.34, 36.25], [6.91, 4.58, 36.06], [2.85, 4.87, 35.52], [3.47, 2.89, 34.99], [3.6, 6.54, 34.65], [5.14, 3.63, 34.12], [1.91, 3.09, 33.55], [3.68, 1.33, 33.39], [3.35, 5.37, 32.82], [5.37, 4.79, 32.35], [1.65, 4.64, 31.95], [4.65, 3.11, 31.5], [5.14, 6.35, 31.01], [6.88, 4.53, 30.64], [2.87, 4.86, 30.12], [3.55, 2.97, 29.81], [3.58, 6.6, 29.46], [5.15, 3.6, 28.77], [0.18, 1.8, 27.18]], "relaxed_positions_A": [[6.51, 1.68, 7.17], [5.41, 0.06, 8.04], [4.13, 5.44, 7.61], [6.99, 2.8, 9.02], [1.98, 0.06, 9.86], [5.21, 0.1, 10.29], [3.44, 1.74, 10.46], [3.59, 5.37, 9.87], [5.11, 3.47, 10.25], [1.87, 3.52, 10.11], [0.28, 0.05, 11.4], [3.5, 5.2, 12.47], [3.48, 1.97, 12.71], [1.73, 3.62, 12.63], [5.27, 3.6, 12.63], [0.01, 1.94, 12.73], [7.05, 5.22, 12.72], [3.53, 7.06, 13.89], [5.42, 3.53, 15.04], [1.63, 3.53, 15.04], [0.0, 5.29, 15.14], [0.0, 1.76, 15.14], [1.63, 7.06, 15.23], [5.42, 7.06, 15.23], [3.53, 3.53, 16.38], [7.06, 1.63, 17.54], [7.06, 5.42, 17.54], [5.29, 0.0, 17.63], [1.76, 0.0, 17.63], [3.53, 5.42, 17.72], [3.53, 1.63, 17.72], [7.06, 3.53, 18.88], [1.89, 0.0, 20.04], [5.16, 0.0, 20.04], [3.53, 1.76, 20.13], [3.53, 5.29, 20.13], [5.16, 3.53, 20.22], [1.89, 3.53, 20.22], [0.0, 0.0, 21.38], [3.52, 5.15, 22.55], [3.54, 1.89, 22.55], [1.71, 3.5, 22.59], [5.31, 3.53, 22.61], [7.01, 1.87, 22.75], [7.06, 5.18, 22.73], [3.75, 7.04, 23.87], [5.45, 3.59, 25.07], [1.56, 3.51, 24.93], [0.02, 5.36, 25.2], [6.9, 1.76, 25.33], [1.65, 0.02, 25.16], [5.45, 7.01, 25.38], [3.47, 3.33, 26.02], [0.74, 4.88, 27.6], [1.54, 0.73, 27.28], [3.52, 1.7, 27.57], [3.56, 1.18, 46.61], [6.92, 1.27, 46.43], [7.02, 6.45, 45.65], [7.04, 3.02, 45.47], [1.66, 6.9, 44.77], [5.37, 6.56, 44.49], [0.08, 4.81, 43.98], [6.92, 1.68, 43.63], [1.8, 1.22, 43.01], [5.22, 1.13, 42.71], [1.14, 6.61, 42.12], [1.62, 2.81, 41.68], [3.38, 1.04, 41.38], [6.38, 1.33, 40.88], [7.0, 6.4, 40.35], [0.07, 3.0, 40.01], [1.61, 0.08, 39.48], [5.44, 6.61, 38.94], [0.14, 4.84, 38.75], [6.9, 1.85, 38.21], [1.83, 1.24, 37.68], [5.23, 1.11, 37.34], [1.09, 6.62, 36.81], [1.62, 2.8, 36.26], [3.38, 1.03, 36.08], [6.38, 1.33, 35.53], [7.0, 6.4, 35.0], [0.07, 3.0, 34.67], [1.61, 0.08, 34.14], [5.44, 6.61, 33.62], [0.15, 4.84, 33.41], [6.92, 1.87, 32.85], [1.82, 1.23, 32.31], [5.26, 1.11, 32.03], [1.05, 6.62, 31.48], [1.64, 2.8, 30.85], [3.43, 1.06, 30.77], [6.31, 1.34, 30.14], [6.84, 6.35, 29.61], [6.9, 2.96, 29.07], [1.58, 0.16, 28.93], [5.21, 6.4, 28.46], [0.03, 4.71, 46.61], [3.39, 4.8, 46.43], [3.49, 2.92, 45.65], [3.51, 6.55, 45.47], [5.19, 3.37, 44.77], [1.84, 3.03, 44.49], [3.61, 1.28, 43.98], [3.39, 5.21, 43.63], [5.33, 4.75, 43.01], [1.69, 4.66, 42.71], [4.67, 3.08, 42.12], [5.15, 6.34, 41.68], [6.91, 4.57, 41.38], [2.85, 4.86, 40.88], [3.47, 2.87, 40.35], [3.6, 6.53, 40.01], [5.14, 3.61, 39.48], [1.91, 3.08, 38.94], [3.67, 1.31, 38.75], [3.37, 5.38, 38.21], [5.36, 4.76, 37.68], [1.7, 4.64, 37.34], [4.62, 3.1, 36.81], [5.15, 6.33, 36.26], [6.91, 4.56, 36.08], [2.85, 4.86, 35.53], [3.47, 2.87, 35.0], [3.6, 6.53, 34.67], [5.14, 3.61, 34.14], [1.91, 3.08, 33.58], [3.68, 1.31, 33.4], [3.35, 5.37, 32.84], [5.38, 4.78, 32.36], [1.65, 4.63, 31.96], [4.63, 3.1, 31.52], [5.13, 6.33, 31.03], [6.88, 4.51, 30.67], [2.87, 4.86, 30.14], [3.54, 2.96, 29.82], [3.58, 6.59, 29.45], [5.14, 3.63, 28.82], [0.16, 1.8, 27.2]], "largest_force_eV_per_A": 0.069}, "notes_on_the_results": {"known_limit": "An outer plane is only partly filled on ZrO₂(100) (which keeps O of a plane of O₂) and ZnAl₂S₄(100) (which keeps AlS₂ of a plane of Al₂S₄). Such a face's bare levels may be far from a real surface's, and so may the line-up where the crystals hardly bond. The comparison with measurements didn't count these among its partly filled polar planes. The crystals have begun to react or mix, which the values include, where atoms have lost at least half of their shortest bonds to their own crystal and are bonded to the other: 1 O of ZrO₂ (from Zr to Al). Our DFT code often warns that a k-mesh, which is shifted off Γ, lacks the crystal's symmetry. For 107 bulk crystals with that warning, the HSE06 gaps were within 0.1 eV of VASP's. Its effect on the slabs is untested.", "warnings": ["The interface has rearranged, moving an atom of O in ZrO₂ by 2.4 Å. The work includes that, and another search could end elsewhere."]}, "run_times": ["structure search with the learned potential PET-MAD and D3 (140 atoms): 452 s on 16 vCPUs (AMD EPYC).", "r²SCAN+rVV10 potentials and edges of a bulk crystal in our DFT code, 2 runs (12 to 14 atoms): 8 to 11 s each on 16 vCPUs (Intel Xeon).", "HSE06 band edges of a bulk crystal in our DFT code, 2 runs (12 to 14 atoms): 8 to 12 s each on 16 vCPUs (AMD EPYC).", "r²SCAN+rVV10 relaxation of a slab in our DFT code, 3 runs (56 to 140 atoms): 22 to 308 s each on 16 vCPUs (AMD EPYC, Intel Xeon).", "r²SCAN+rVV10 single point of a slab in our DFT code, 3 runs (56 to 140 atoms): 32 to 147 s each on 16 vCPUs (AMD EPYC, Intel Xeon)."]}